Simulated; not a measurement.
{"property": "how strain changes a point defect's energies", "host": "zinc-blende GaAs", "formula": "GaAs", "defect": "S on a site of As paired with Sn on a site of Ga", "symbol": "S_As–Sn_Ga", "method": "Plane-wave PAW DFT, in a supercell of 256 sites with one k-point away from Γ, Gaussian smearing of 0.01 eV and no symmetry, at 0 K and without vibrations, dispersion or spin–orbit coupling. Each charge starts from its own lowest site, structure and spin, which a search of many sites, rebonded shapes and random moves had found in r²SCAN and HSE06, without strain and with an older build. HSE06 relaxed the atoms to 0.005 eV/Å without strain, and to 0.01 at each strain of the series. DD-r²SCAN and r²SCAN each moved the atoms again, without strain. Each method has its own lattice and elastic constants, and its cutoff's middle is 390 eV in HSE06, 450 eV in DD-r²SCAN and 450 eV in r²SCAN. DD-r²SCAN is a dielectric-dependent global hybrid on r²SCAN, whose 8.6% of exact exchange is the inverse of r²SCAN's optical permittivity. G₀W₀ gives only the slope of the host's gap, on r²SCAN's orbitals and lattice and among 6×6×6 k-points, and warned that its gap or screening isn't converged. Each relaxed cell was searched for lower electronic states. A strained one starts from the unstrained structure and magnetic order, so another form may come lower under strain. Dipoles come from the stress less the perfect supercell's, averaged over the defect's own symmetry. Charged formation energies have Kumagai and Oba's correction, with r²SCAN's static permittivity and its slope in the strain. Their dipoles take the band edge's own slope, in place of the program's estimated offset.", "known_error": "Against measurements, and as a share of their mean size, HSE06 missed the volumes of 12 dopants in Si, Ge, GaAs and diamond by 20% on average, the pressure shifts of 16 levels in Si, Ge, GaAs and InP by 19%, and the traceless dipoles of 6 defects in Si and diamond by 26%, with every clear sign right. Most of those levels' shifts are largely the band's own. No other host was checked, and so no oxide or nitride.", "definitions": "Strain and stress are positive in tension. The conventional cell's a lies along x and its b in the plane of x and y, and tensors are listed as xx, yy, zz, yz, xz and xy. The elastic dipole is minus the formation energy's slope in the strain, with the atoms' chemical potentials fixed. The relaxation volume is that energy's slope in the pressure, where 1 Å³ is 6.24 meV/GPa. It's the crystal's change of volume at a fixed number of sites. An atom's listed neighbours are only its nearest, and may leave out bonds that are over about a tenth longer. A charged defect's values depend on where its electrons go, and have the Fermi level tied to the valence band's top unless they name the conduction band. Where a strain splits either edge, dipoles and slopes take its mean, while the series takes the highest valence state and the lowest conduction one. Under biaxial strain the crystal is a film on the named plane with a free face, and under uniaxial stress a bar along the named direction with free sides, both by linear elasticity. Slopes are for the printed orientation under each equivalent plane or direction. The series takes at each sign the one that lowers the energy most, as if the defect could turn. Each charge is oriented and turned by itself, so the difference of two charges' printed slopes needn't be a level's.", "notes": ["At the charge +2: In the search this pair lay above its separated parts at every Fermi level, so it isn't bound, and would last only while they can't move."], "host_crystal": {"space_group": "F-43m", "a_b_c_Å": {"HSE06": [5.684, 5.684, 5.684], "DD-r²SCAN": [5.658, 5.658, 5.658], "r²SCAN": [5.668, 5.668, 5.668]}, "volume_per_atom_Å3": {"HSE06": 22.95, "DD-r²SCAN": 22.64, "r²SCAN": 22.76}, "bulk_modulus_GPa": {"HSE06": 72, "DD-r²SCAN": 75, "r²SCAN": 72}, "elastic_constants_in_HSE06_GPa": {"C11": 117, "C12": 50, "C44": 60}, "band_gap_eV": {"HSE06": 1.28, "DD-r²SCAN": 1.4, "r²SCAN": 0.96}, "gap_under_pressure_meV_per_GPa": {"HSE06": 117.0, "DD-r²SCAN": 113.9, "r²SCAN": 110.7, "G₀W₀": 123.9}, "dipole_to_add_per_unit_charge_for_the_conduction_band_in_HSE06_eV": [8.4, 8.4, 8.4, 0.0, 0.0, 0.0]}, "states": [{"charge": 2, "net_spin_μB": 0, "structure_in_HSE06": {"point_group_within_0.04_Å": "3m", "in_words": "One Sn has 1 S at 2.58 Å and 3 As at 2.59 Å, and lies on a site of Ga, which in the perfect crystal has 4 neighbours at a mean 2.46 Å. One S has 3 Ga at 2.53 Å and 1 Sn at 2.58 Å, and lies on a site of As, which in the perfect crystal has 4 neighbours at a mean 2.46 Å.", "nearest_atoms_Å": ["S 0.74 0.74 -0.74", "Sn -0.74 -0.74 0.74", "Ga 2.18 2.18 0.77", "Ga 2.18 -0.77 -2.18", "Ga -0.77 2.18 -2.18", "As -2.21 -2.21 -0.80", "As 0.80 -2.21 2.21", "As -2.21 0.80 2.21"]}, "Bader_charges_and_volumes_in_HSE06": "Sn +0.98 e and 23.5 Å³; S -0.97 e and 28.3 Å³; the perfect host's As -0.82 e and 29.4 Å³; the perfect host's Ga +0.82 e and 16.5 Å³", "elastic_dipole_eV": {"HSE06": [5.3, 5.3, 5.3, 0.1, 0.1, -0.1], "DD-r²SCAN": [5.6, 5.6, 5.6, 0.1, 0.1, -0.1], "r²SCAN": [5.7, 5.7, 5.7, 0.1, 0.1, -0.1]}, "relaxation_volume_Å3": {"HSE06": 11.7, "DD-r²SCAN": 12.0, "r²SCAN": 12.6}, "relaxation_volume_with_the_Fermi_level_at_the_conduction_band_Å3": {"HSE06": 49.2, "DD-r²SCAN": 48.5, "r²SCAN": 48.1}, "slopes_of_the_formation_energy": {"meV_per_%_of_biaxial_strain": {"(0 0 1), (0 1 0), (1 0 0)": {"HSE06": -60, "DD-r²SCAN": -64, "r²SCAN": -65}}, "meV_per_%_of_strain_under_uniaxial_stress": {"[1 1 0], [1 0 -1], [0 1 -1]": {"HSE06": -28, "DD-r²SCAN": -30, "r²SCAN": -31}, "[1 -1 0], [0 1 1], [1 0 1]": {"HSE06": -31, "DD-r²SCAN": -33, "r²SCAN": -33}}}}, {"charge": 0, "net_spin_μB": 0, "structure_in_HSE06": {"point_group_within_0.04_Å": "3m", "in_words": "One Sn has 3 As at 2.68 Å and 1 S at 3.16 Å, and lies 0.33 Å from a site of Ga, which in the perfect crystal has 4 neighbours at a mean 2.46 Å. One S has 3 Ga at 2.36 Å, and lies 1.03 Å from a site of As, which in the perfect crystal has 4 neighbours at a mean 2.46 Å.", "nearest_atoms_Å": ["S 0.91 0.91 -0.91", "Sn -0.91 -0.91 0.91", "Ga 1.83 1.83 1.06", "Ga 1.83 -1.06 -1.83", "Ga -1.06 1.83 -1.83", "As -2.60 -2.60 -0.30", "As 0.30 -2.60 2.60", "As -2.61 0.30 2.60"]}, "Bader_charges_and_volumes_in_HSE06": "Sn +0.65 e and 28.3 Å³; S -1.02 e and 25.9 Å³", "elastic_dipole_eV": {"HSE06": [4.9, 4.9, 4.9, -3.9, -3.9, 3.9], "DD-r²SCAN": [5.5, 5.5, 5.5, -4.1, -4.1, 4.1], "r²SCAN": [5.4, 5.4, 5.4, -4.0, -4.0, 4.0]}, "relaxation_volume_Å3": {"HSE06": 11.0, "DD-r²SCAN": 11.7, "r²SCAN": 12.0}, "slopes_of_the_formation_energy": {"meV_per_%_of_biaxial_strain": {"(0 0 1), (0 1 0), (1 0 0)": {"HSE06": -57, "DD-r²SCAN": -63, "r²SCAN": -62}}, "meV_per_%_of_strain_under_uniaxial_stress": {"[1 1 0], [1 0 -1], [0 1 -1]": {"HSE06": -68, "DD-r²SCAN": -73, "r²SCAN": -71}, "[1 -1 0], [0 1 1], [1 0 1]": {"HSE06": 12, "DD-r²SCAN": 11, "r²SCAN": 10}}}}], "levels": [{"transition": "(+2/0)", "above_the_valence_band_eV": {"HSE06": 0.86, "DD-r²SCAN": 0.85, "r²SCAN": 0.64}, "growth_of_its_distance_from_the_valence_band_meV_per_GPa": {"HSE06": -2, "DD-r²SCAN": -1, "r²SCAN": -2}, "growth_of_its_distance_from_the_conduction_band_meV_per_GPa": {"HSE06": 119, "DD-r²SCAN": 115, "r²SCAN": 113}}], "agreement_of_the_methods": "Each of the defect's volumes and slopes has 3 methods. Of the 10 that aren't close to zero, they agree on every sign, and their range is a median 8% of the largest size. They agree on the order of the charges' volumes.", "series_in_HSE06": {"hydrostatic_pressure": {"volume_change_%": [-1.5, 0.0, 1.5], "pressure_GPa": [1.12, 0.0, -1.04], "band_gap_eV": [1.413, 1.285, 1.158], "charge_+2": {"change_in_formation_energy_meV": [78, 0, -76], "the_same_at_the_conduction_band_meV": [335, 0, -329], "mean_distance_from_Sn_to_its_1_nearest_S_Å": [2.566, 2.575, 2.583], "mean_distance_from_S_to_its_3_nearest_Ga_Å": [2.51, 2.528, 2.548]}, "charge_0": {"change_in_formation_energy_meV": [73, 0, -75], "mean_distance_from_Sn_to_its_3_nearest_As_Å": [2.67, 2.681, 2.692], "mean_distance_from_S_to_its_3_nearest_Ga_Å": [2.352, 2.363, 2.373]}, "(+2/0)_above_the_valence_band_eV": [0.858, 0.861, 0.862]}, "biaxial_strain_on_(0 0 1)_unless_another_is_named": {"strain_%": [-2.0, -1.0, 0.0, 1.0, 2.0], "stress_GPa": [-2.67, -1.29, 0.0, 1.2, 2.32], "volume_change_per_unit_strain": 1.15, "band_gap_eV": [1.392, 1.342, 1.285, 1.114, 0.947], "rise_of_the_valence_top_beyond_its_mean_slope_meV": [82, 39, 0, 72, 141], "what_spin–orbit_coupling_would_add_to_that_rise_meV": [1, 1, 0, -29, -48], "charge_+2": {"change_in_formation_energy_meV": [276, 135, 0, 82, 153], "the_same_at_the_conduction_band_meV": [491, 250, 0, -260, -523], "mean_distance_from_Sn_to_its_1_nearest_S_Å": [2.561, 2.568, 2.575, 2.581, 2.588], "mean_distance_from_S_to_its_3_nearest_Ga_Å": [2.5, 2.514, 2.528, 2.543, 2.558]}, "charge_0": {"change_in_formation_energy_meV": [82, 49, 0, -64, -140], "mean_distance_from_Sn_to_its_3_nearest_As_Å": [2.665, 2.673, 2.681, 2.69, 2.7], "mean_distance_from_S_to_its_3_nearest_Ga_Å": [2.347, 2.355, 2.363, 2.371, 2.38]}, "(+2/0)_above_the_valence_band_eV": [0.764, 0.818, 0.861, 0.788, 0.715]}, "uniaxial_stress_along_[1 1 0]_unless_another_is_named": {"strain_%": [-1.0, 0.0, 1.0], "stress_GPa": [-1.25, 0.0, 1.19], "volume_change_per_unit_strain": 0.56, "band_gap_eV": [1.27, 1.285, 1.2], "rise_of_the_valence_top_beyond_its_mean_slope_meV": [59, 0, 34], "what_spin–orbit_coupling_would_add_to_that_rise_meV": [-24, 0, -7], "charge_+2": {"direction": ["[1 1 0]", null, "[1 -1 0]"], "change_in_formation_energy_meV": [146, 0, 36], "the_same_at_the_conduction_band_meV": [116, 0, -133], "mean_distance_from_Sn_to_its_1_nearest_S_Å": [2.566, 2.575, 2.573], "mean_distance_from_S_to_its_3_nearest_Ga_Å": [2.524, 2.528, 2.539]}, "charge_0": {"direction": ["[1 -1 0]", null, "[1 1 0]"], "change_in_formation_energy_meV": [-15, 0, -73], "mean_distance_from_Sn_to_its_3_nearest_As_Å": [2.675, 2.681, 2.683], "mean_distance_from_S_to_its_3_nearest_Ga_Å": [2.356, 2.363, 2.363]}, "(+2/0)_above_the_valence_band_eV": [0.781, 0.861, 0.806]}}, "run_times": ["HSE06 relaxation and search for lower states of the perfect supercell, in the DFT code (256 atoms): 90 s on one H200.", "HSE06 relaxation and search for lower states, in the DFT code, 2 runs (256 atoms): 89 to 94 s each on one H100.", "HSE06 relaxations and searches for lower states under strain of the perfect supercell, in the DFT code, 4 runs (256 atoms): 169 to 311 s each on one H200.", "HSE06 relaxations and searches for lower states under strain, in the DFT code, 2 runs (256 atoms): 659 to 683 s each on one H100.", "DD-r²SCAN relaxation and search for lower states of the perfect supercell, in the DFT code (256 atoms): 122 s on one H200.", "DD-r²SCAN relaxation and search for lower states, in the DFT code, 2 runs (256 atoms): 115 s each on one H100.", "r²SCAN relaxation and search for lower states of the perfect supercell, in the DFT code (256 atoms): 281 s on 32 vCPUs (AMD EPYC).", "r²SCAN relaxation and search for lower states, in the DFT code, 2 runs (256 atoms): 457 to 652 s each on 32 vCPUs (AMD EPYC 9755, Intel Xeon 6975P-C)."]}